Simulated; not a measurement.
{"title": "Diffusion of Os through WC, as an interstitial", "series": ["Guests in WC, between the sites", "Os in conducting carbides, between the sites"], "method": "Plane-wave PAW DFT in our DFT code, in a neutral periodic cell of the ideal crystal, of fixed size, at 0 K, with no zero-point energy or spin–orbit coupling. The learned potential PET-OMat-S 1.0 proposed starting structures, and gives none of the values. r²SCAN relaxed them with quicker settings: a 2×2×2 k-mesh, a smearing of 0.2 eV, coarser grids, larger cores for a host's late metals, and plane waves that fade out around 390 eV. r²SCAN's energies are single points at those structures, on a 6×6×6 mesh (interpolated from a coarser one) with that cutoff at 570 eV and a search for lower electronic and magnetic states, and are extrapolated from a smearing of 0.1 eV to none. PBEsol, RPBE and optB86b-vdW gave single points on the coarse mesh, with spin only where r²SCAN has moments and with those structures stretched to each one's own lattice, and take r²SCAN's correction for the mesh.", "search": "The potential found 16 forms and tried 125 paths between them. r²SCAN then made 23 relaxations, screened the saddles that could matter by single points, and made 16 climbing-image elastic bands, from bent starts. No saddle's vibrations were calculated. The search lets the guest push out a host atom that stays near, but adds no other defect to the ideal crystal. This is diffusion through the perfect lattice, while in a real film grain boundaries are often much faster.", "definitions": "The migration barrier is the highest saddle of the lowest path found on which the guest can travel without end, over the defect's lowest form. The highest saddle over the guest's own element is the solution energy plus the barrier. The guest comes from hexagonal close-packed Os. The host's formation energy takes its carbon from diamond. A relaxation volume is by how much the defect would swell the crystal at a fixed shape (which the bulk modulus also assumes), and directions are on the conventional cell's three axes.", "known_errors": "Interstitials' barriers in compounds haven't been checked against measurements. In tests, a final mesh 1.6 times as dense moved 9 barriers by 0.01 eV on average (0.4% of their size, and 0.03 eV at most), and 21 vacancies' formation energies by 0.03 eV on average (1.4% of their size, and 0.13 eV at most). Cells of twice the size moved 14 barriers by 0.09 eV on average (3.0% of their size, and 0.39 eV at most), and 12 vacancies' formation energies by 0.07 eV on average (2.3% of their size, and 0.29 eV at most). VASP in our DFT code's place moved 7 barriers by 0.01 eV on average (0.3% of their size, and 0.02 eV at most), and 4 vacancies' formation energies by 0.01 eV on average (0.3% of their size, and 0.02 eV at most). The search can miss a lower path or form. Of 53 routes that a test searched again, twice as hard and with other potentials, 4 ended with a saddle or a resting form over 0.1 eV lower, and 2 with one that much higher, by up to 23% of the barrier. ", "host": {"name": "WC", "structure": "WC type", "space_group": "P-6m2 (187)", "r²SCAN lattice constants, Å": [2.913, 2.913, 2.836], "r²SCAN bulk modulus, GPa": 404, "supercell": "128 sites, at least 11.34 Å from their images", "formation energy, eV per atom": {"r²SCAN": -0.23, "PBEsol": -0.25, "RPBE": -0.2, "optB86b-vdW": -0.25}, "r²SCAN mean Bader charges, e": {"W": 1.49, "C": -1.49}, "r²SCAN chemical potentials, in eV from the pure elements'": {"W-rich": {"W": 0.0, "C": -0.46}, "C-rich": {"W": -0.46, "C": 0.0}}}, "values": {"migration barrier, eV": {"r²SCAN": 0.91, "PBEsol": 0.83, "RPBE": 0.81, "optB86b-vdW": 0.81}, "solution energy, eV": {"r²SCAN": 12.01, "PBEsol": 11.84, "RPBE": 11.57, "optB86b-vdW": 11.8}, "highest saddle over the guest's own element, eV": {"r²SCAN": 12.92, "PBEsol": 12.67, "RPBE": 12.38, "optB86b-vdW": 12.61}, "directions": "That barrier is for travel within the (0 0 1) plane or any equivalent.", "migration barrier in all three dimensions (an upper bound), eV": {"r²SCAN": 3.76, "PBEsol": 4.11, "RPBE": 3.61, "optB86b-vdW": 3.78}, "agreement": "r²SCAN, PBEsol, RPBE and optB86b-vdW put the migration barrier from 0.81 to 0.91 eV, a spread of 11% of r²SCAN's value."}, "rates": {"about": "Each is log₁₀ of a rate in s⁻¹, as ν exp(−E/kT) with that functional's energy. ν is 4.6 THz, the frequency in a sine-shaped well of the limiting hop's r²SCAN height, length and mass. That leaves out the entropy and the number of equivalent hops, which can add two or more decades, and an error of 0.1 eV is 0.75 decades at 400 °C.", "one interstitial's passages over the highest saddle": {"100 °C": {"r²SCAN": 0.4, "PBEsol": 1.4, "RPBE": 1.7, "optB86b-vdW": 1.7}, "400 °C": {"r²SCAN": 5.9, "PBEsol": 6.4, "RPBE": 6.6, "optB86b-vdW": 6.6}, "800 °C": {"r²SCAN": 8.4, "PBEsol": 8.8, "RPBE": 8.9, "optB86b-vdW": 8.9}}}, "the lowest form, in r²SCAN": {"form": "The guest lies off the sites, 1.38 Å from the nearest.", "guest's nearest atoms' distances, Å": {"C": [1.84, 2.03, 2.05], "W": [2.34, 2.34, 2.38, 2.38]}, "guest's Bader charge, e": -0.36, "guest's Bader volume, Å³": 12.7, "guest's moment, μB": 0.0, "relaxation volume, Å³": 24.2, "atoms around the guest (x y z from it, Å)": "C 1.76 0.53 0.00; C -1.93 0.64 0.00; C -0.33 -2.02 0.00; W -0.38 1.68 -1.58; W -0.38 1.68 1.58; W 1.34 -1.19 -1.56; W 1.34 -1.19 1.56; W -1.81 -1.09 -1.46; W -1.81 -1.09 1.46; C 1.24 0.67 -2.85; C 1.24 0.67 2.85; C -0.27 3.21 0.00; C 2.72 -1.93 0.00; C -1.74 0.67 -2.86; C -1.74 0.67 2.87; C -0.24 -1.90 -2.86; C -0.24 -1.90 2.86; W 2.75 1.51 -1.45; W 2.75 1.51 1.45"}, "the highest saddle, in r²SCAN": {"on a hop in which": "the guest moves 1.03 Å", "guest's nearest atoms' distances, Å": {"C": [2.01, 2.52, 2.56, 2.57], "W": [2.3, 2.3, 2.46, 2.47, 2.53]}, "guest's Bader charge, e": -0.43, "guest's Bader volume, Å³": 14.0, "guest's moment, μB": 0.0, "relaxation volume, Å³": 20.2, "atoms around the guest (x y z from it, Å)": "C -1.88 -0.68 -0.23; W 1.29 1.43 1.26; W -0.45 -1.82 1.34; W -0.38 -1.51 -1.90; W 1.14 1.22 -1.82; C 1.06 -2.26 -0.33; W -1.87 1.24 1.18; C -0.36 0.33 2.51; C 2.53 0.35 -0.31; W -1.81 1.15 -1.75; C -1.96 -2.26 -0.32; W 2.51 -1.36 1.10; C 1.12 2.90 -0.31; C -0.37 0.30 -3.16; C -3.27 0.25 -0.30; W 2.51 -1.37 -1.74; C -1.83 2.82 -0.30"}, "path": {"about": "Energies here are r²SCAN's with the quicker settings, over form A, which is the lowest with the final ones. These hops can be repeated without end, and each round advances the guest by 2.52 Å along [1 2 0] on average.", "forms": {"A": {"energy, eV": 0.0, "form": "The guest lies off the sites, 1.38 Å from the nearest."}, "B": {"energy, eV": -0.02, "form": "The guest lies off the sites, 0.99 Å from the nearest. Empty or shared site: C (1.0 Å from the guest). An atom of C (2.1 Å from the guest) lies off the sites, 1.51 Å from an atom of C."}, "C": {"energy, eV": 0.57, "form": "The guest is on a site of C, 0.48 Å from its centre. An atom of C (2.1 Å from the guest) lies off the sites, 1.62 Å from an atom of C."}}, "hops": [{"from": "B", "to": "C", "in which": "the guest moves 1.03 Å", "top, eV": 0.83}, {"from": "C", "to": "B", "in which": "the guest moves 1.03 Å", "top, eV": 0.83}, {"from": "B", "to": "A", "in which": "an atom of C moves 1.16 Å", "top, eV": 0.37}, {"from": "A", "to": "A", "in which": "the guest moves 0.47 Å", "top, eV": 0.29}, {"from": "A", "to": "A", "in which": "an atom of C moves 0.75 Å", "top, eV": 0.05}, {"from": "A", "to": "B", "in which": "an atom of C moves 1.16 Å", "top, eV": 0.37}]}, "run_times": ["r²SCAN relaxation of the perfect supercell, in our DFT code (128 atoms): 47 s on 16 vCPUs (AMD EPYC).", "r²SCAN single points at the full cutoff, on the fine mesh with a search for lower electronic states, and on the coarse mesh, in our DFT code (128 atoms): 753 s on 16 vCPUs (AMD EPYC).", "single points in PBEsol, RPBE, optB86b-vdW, in our DFT code (128 atoms): 176 s on 8 vCPUs (AMD EPYC).", "relaxations of a reference crystal or molecule in each functional, in our DFT code, 8 runs (1 to 8 atoms): 9 to 70 s each on 8 vCPUs (AMD EPYC, Intel Xeon).", "a search for forms and paths with the learned potential PET-OMat-S 1.0, which only proposes structures (129 atoms): 8,064 s on 8 vCPUs (AMD EPYC).", "a stretch of the search for the lowest path, which is many r²SCAN relaxations and elastic bands, in our DFT code (129 atoms): 546 s on one H100.", "r²SCAN single points at the full cutoff, on the fine mesh with a search for lower electronic states, and on the coarse mesh, in our DFT code, 4 runs (129 atoms): 36 to 45 s each on one H100.", "single points in PBEsol, RPBE, optB86b-vdW, in our DFT code (129 atoms): 30 s on one H100."]}